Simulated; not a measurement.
{"formula": "SrNb4O11", "space_group": "P6_322", "property": "elastic stiffness", "method": {"name": "r²SCAN, from the stresses under strains of about 1% with the atoms relaxed, at 0 K", "program": "dft", "known_error": "In our tests of r²SCAN on semiconductors and insulators without moments, the bulk modulus was typically 6% from the measured one (167 crystals), and the shear modulus 4%, mostly too high (57)."}, "notes": ["The constants are the independent ones, in Voigt's notation, with x along a and y in the plane of a and b.", "The remaining notes are on the crystal's structure and ground state.", "In a wide-gap oxide of Ti, V, Nb, Ta, Mo or W, the gap in r²SCAN is typically 0 to 15% below the measured edge of absorption, by our tests."], "structure": {"cell": {"a": 6.28, "c": 12.35}, "sites": [["Sr", "2c", "1/3", "2/3", 0.25], ["Nb", "2d", "1/3", "2/3", 0.75], ["Nb", "6g", 0.6446, 0, 0], ["O", "4f", "1/3", "2/3", 0.0346], ["O", "6g", 0.2425, 0, 0], ["O", "12i", 0.0626, 0.4367, 0.6538]], "relaxed_in": "r²SCAN", "starting_structure": "a guess, made by putting other elements into another crystal's structure, and relaxing or resizing it with learned potentials"}, "values": {"bulk_modulus_GPa": null, "shear_modulus_GPa": null, "young_modulus_GPa": null, "poisson_ratio": null, "elastically_stable": false, "elastic_constants_GPa": {"C11": 167, "C12": 219, "C13": 114, "C33": 374, "C44": 86.9}, "density_g_per_cm3": 5.0}, "ground_state": {"method": "r²SCAN", "program": "dft", "energy_above_hull_meV_per_atom": 0, "magnetic_order": "none"}, "notes_on_the_results": {"notes": ["The crystal is mechanically unstable, and has no moduli: the strain ε₆ lowers its energy."]}, "run_times": {"this_property": ["r²SCAN relaxation in a fixed cell for the elastic constants, 5 runs (32 atoms, 75 k-points): from 15 s (2 steps) to 83 s (7 steps) on 16 vCPUs (AMD EPYC), summing to 3.6 min."]}}